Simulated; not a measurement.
{"formula": "Y2MnIr3", "space_group": "R-3m", "property": "magnetic ground state among collinear orders", "method": {"name": "r²SCAN", "program": "dft", "known_error": "On metals of V to Ni other than oxides and halides in our tests, it told rightly whether a magnet has a net moment or is an antiferromagnet in 82 of 96, made strong magnets' net moments 14% too large on average, and gave moments to 13 of 22 that have no magnetic order. Its competing phases and elements may have used one too. Put on one zero, their energies agreed within 0.13 meV per atom in nine of ten, but about one magnetic run in fifty ended in another state."}, "notes": ["The moments are spins alone, and a site's is that within a sphere whose radius is about 0.4 of its atom's shortest bond.", "The values with spin–orbit coupling rest on a further run, with no atom moved and the spins started along c. All the others leave it out.", "The polarisation is averaged over about 0.1 eV.", "Moments that are too large can reverse the polarisation's sign, as they do in iron.", "In our tests r²SCAN made most magnetic metals' net moments too large, a few by over half. A weak moment can be several times too large, and even a large one may not be real."], "caution": "Some of these results are doubtful; see the notes after them.", "values": {"magnetic_order": "ferromagnetic", "kind_of_order_is_decided_in_this_method": true, "net_moment_μB_per_formula_unit": 3.09, "magnetisation_T": 0.34, "site_moments_μB": {"Y": -0.1, "Mn": 3.41}, "spin_polarisation_at_fermi_level_percent": 17, "with_spin_orbit": {"sizes_of_spin_moments_μB": {"Mn": 3.4}, "net_spin_moment_μB_per_formula_unit": 3.13}, "without_it_on_the_same_k_points": {"sizes_of_spin_moments_μB": {"Mn": 3.42}, "net_spin_moment_μB_per_formula_unit": 3.19}, "list_of_orders": [{"order": "parallel spins", "energy_meV_per_magnetic_atom": 0}, {"order": "spins opposed in 1/6 of the Mn–Mn pairs at 5.17 Å", "energy_meV_per_magnetic_atom": 12.7}, {"order": "spins opposed in 1/3 of the Mn–Mn pairs at 5.17 Å", "energy_meV_per_magnetic_atom": 20}, {"order": "spins opposed in 2/3 of the Mn–Mn pairs at 5.17 Å", "energy_meV_per_magnetic_atom": 48}, {"order": "spins opposed in all of the Mn–Mn pairs at 5.17 Å", "energy_meV_per_magnetic_atom": 110}]}, "structure": {"cell": {"a": 5.481, "c": 12.281}, "sites": [["Y", "6c", 0, 0, 0.3739], ["Mn", "3a", 0, 0, 0], ["Ir", "9d", 0.5, 0, 0.5]], "relaxed_in": "r²SCAN", "starting_structure": "a guess, made by putting other elements into another crystal's structure, and relaxing or resizing it with learned potentials"}, "ground_state": {"method": "r²SCAN", "program": "dft", "energy_above_hull_meV_per_atom": 0}, "notes_on_the_results": {"notes": ["By their coarse meshes of k-points, the list's energies can be several meV off.", "Learned potentials relaxed some other structures of this formula and put them higher, and DFT didn't calculate them, so one may still be lower.", "This is the lowest state found from five collinear starts. The list's distances and energies, per Mn, are from rougher runs with fewer k-points, on the structure relaxed from parallel spins. With the two compared states relaxed and with the full k-points, the best other state of short period (spins opposed in 1/3 of the pairs at 5.17 Å) lies 19.4 meV per Mn higher. An order that turns over less often, as with two layers up and two down, or unevenly, as with one spin in four, lies closer to parallel spins, at +12.0 meV per Mn with the full k-points, but isn't counted as the best other state."]}}